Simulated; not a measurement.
{"property": "nucleation of a metal on a surface: a small cluster, flat against heaped", "metal": "Rh", "atoms": 5, "substrate": "bare TiN(111), ending in Ti", "series": ["Rh clusters on bare TiN(111), ending in Ti, by the number of atoms", "Clusters of 5 atoms on bare TiN(111), ending in Ti, by the metal", "Clusters of 5 Rh atoms, by the substrate"], "slab": "The slab was cut from the bulk crystal, with 7 atomic layers, of which 4 are Ti. The lowest 3 are held at the bulk's places. A held layer of O covers its back. Its cell has 96 atoms. This slab's lowest state is magnetic in r²SCAN+rVV10, and more weakly so in RPBE, which wasn't checked against a measurement.", "method": "Plane-wave PAW DFT, with a dipole correction, a 3×3 k-mesh and 0.15 eV of Gaussian smearing, from which the energies are extrapolated to none. PBEsol (cutoff 510 eV) chose the structures. r²SCAN+rVV10 (570 eV) and RPBE (510 eV) relaxed those again wherever they give a value, with no wider search. All are on r²SCAN+rVV10's lattice. In the DFT code each final energy had a search for lower electronic states with collinear spins, which doesn't try every magnetic order. There is no spin–orbit, zero-point or thermal term, and no vibrations were calculated. The free atom is in each method's lowest state, which needn't be the real atom's.", "search": "The learned potentials PET-MAD-S v1.6.0 and PET-OMat-S v1.0.0 (with D3) and a third one relaxed 486 random, grown and altered starts, and any that split or came within 4.3 Å of its periodic image was dropped. PBEsol at 450 eV on a 2×2 k-mesh shifted off Γ began to relax 15 of their low structures, and went on with 6, of which 2 had the full settings. A potential also chose some of the relaxations' steps, but every structure here ends on DFT's own forces (at most 0.06 eV/Å, or 0.08 in the other relaxed methods).", "definitions": "A cluster is heaped if an atom sits on top of others, or stands over 1.2 Å above one and clearly further from the slab, so an upright one counts. Any other is called flat, and can be tilted, puckered or even three-dimensional. Either may be a saddle. One under which a bond of the slab has parted counts apart, as reacted. Reactions, alloying and defects weren't searched for. But for their difference, the energies are of the lower of flat and heaped, and a positive binding is a gain.", "known_errors": "This method missed our own marks against measurements. In r²SCAN+rVV10, dimers' binding on metals had a median error of 47% (0.09 eV; always guessing the measured median gives 34%), too strong in 6 of 14, with the right sign in 10 of 11 changes over 0.1 eV. Lone atoms' binding, nearly all on metals, had a median error of 26% (0.53 eV; always guessing the measured median gives 15%), too strong in 21 of 26, with the right sign in 48 of 62 changes over 0.1 eV. Whether the flat cluster of six is the lower gave the observed wetting in 50 of 59 pairs, and wrongly said 'wets' in 9 and 'does not wet' in 0, while guessing that metals alone are wetted gets 50. No nitride, silica or passivated face was among these. A search of twice the effort from another seed, on 25 random pairs of this sort, ended over 0.1 eV lower for 8 of 129 structures and as much higher for 1 (by at most 1.2 eV, or 11% of that one's binding against free atoms). It found 6 forms that the first hadn't, and missed 3. With a denser mesh (and a metal one layer thicker) or a wider sheet, the binding per atom of 12 clusters of four against free atoms moved by at most 0.09 eV (2%). Heaped less flat moved by at most 0.11 eV (10% of its mean size), but for one case whose new search missed the lowest heap, by 2.0 eV.", "doubts": ["Some of these results are doubtful; see the notes after them."], "energies_eV": {"binding per atom, against lone adatoms": {"PBEsol": 0.11, "r²SCAN+rVV10": 0.24, "RPBE": 0.09}, "binding of the last atom, against a lone adatom": {"PBEsol": 0.11, "r²SCAN+rVV10": 0.34, "RPBE": 0.1}, "energy per atom over the bulk metal": {"PBEsol": -0.52, "r²SCAN+rVV10": -0.62, "RPBE": -0.85}, "binding per atom, against free atoms": {"PBEsol": 7.19, "r²SCAN+rVV10": 6.4, "RPBE": 5.84}, "binding against two clusters, of 3 and 2 atoms": {"PBEsol": 0.14, "r²SCAN+rVV10": 0.48, "RPBE": 0.18}}, "agreement_on_the_sign": {"binding per atom, against lone adatoms": "all 3 methods agree"}, "forms_not_found": {"heaped": "Of the heaped structures that PBEsol followed, 4 became flat."}, "structures_in_PBEsol": {"surface_cell_ang": [[10.35, 0.0], [-5.17, 8.96]], "flat": {"shape": "a line", "raised_atoms": 0, "distances_between_neighbours_ang": [2.9, 2.9, 2.92, 2.92], "each_atom's_nearest_in_the_slab_ang": ["Ti 2.36, Ti 2.45, Ti 2.56", "Ti 2.34, Ti 2.48, Ti 2.55", "Ti 2.34, Ti 2.52, Ti 2.52", "Ti 2.34, Ti 2.47, Ti 2.56", "Ti 2.36, Ti 2.44, Ti 2.56"], "heights_over_the_clean_slab's_highest_atom_but_H_ang": [1.82, 1.83, 1.83, 1.83, 1.82], "largest_move_of_a_slab_atom_but_H_ang": 0.1, "bader_charge_e": -4.65, "atoms'_Hirshfeld_moments_muB": [0.0, 0.0, 0.0, 0.0, 0.0], "moment_of_the_cell_muB": 0.0, "work_function_eV": 4.18, "binding_within_the_cluster_lifted_off_and_frozen_eV": 7.09, "binding_of_that_frozen_cluster_to_the_slab_eV": 28.88, "distance_to_its_periodic_image_ang": 5.2, "atoms_from_its_middle_ang": ["Rh -5.04 -2.92 0.00", "Rh -2.53 -1.45 0.00", "Rh 0.00 0.00 0.00", "Rh 2.52 1.47 0.00", "Rh 5.04 2.90 0.00"], "nearest_slab_atoms_ang": ["Ti 0.77 -1.32 -1.77", "Ti -1.83 -2.81 -1.77", "Ti 3.35 0.18 -1.77", "Ti -4.39 -4.32 -1.79", "Ti 5.94 1.65 -1.79", "Ti 3.39 3.06 -1.80", "Ti -4.34 -1.40 -1.80", "Ti 0.82 1.58 -1.79", "Ti -1.77 0.08 -1.79", "Ti -6.88 -2.86 -1.77", "Ti 5.92 4.54 -1.77", "N 4.25 1.61 -2.95", "N -3.51 -2.87 -2.95", "N 1.66 0.12 -2.94", "N -0.93 -1.38 -2.94"]}}, "lone_adatom": {"binding_against_the_free_atom_eV": {"PBEsol": 7.08, "r²SCAN+rVV10": 6.17, "RPBE": 5.75}, "in_PBEsol": {"each_atom's_nearest_in_the_slab_ang": ["Ti 2.42, Ti 2.42, Ti 2.43"], "heights_over_the_clean_slab's_highest_atom_but_H_ang": [1.81], "largest_move_of_a_slab_atom_but_H_ang": 0.08, "bader_charge_e": -1.08, "atoms'_Hirshfeld_moments_muB": [0.0], "moment_of_the_cell_muB": 2.6, "work_function_eV": 4.45}}, "free_atom's_unpaired_electrons": {"PBEsol": 3.0, "r²SCAN+rVV10": 3.0, "RPBE": 3.0}, "bulk_metal_cohesive_energy_eV": {"PBEsol": 6.67, "r²SCAN+rVV10": 5.79, "RPBE": 4.99}, "clean_slab_in_PBEsol": {"work_function_eV": 4.6}, "other_runs": "Those of the lone adatom, the clean slab and the other references are in this pair's record of two atoms, and each smaller cluster's in its own.", "notes_on_the_results": {"doubts": ["Under the lone adatom, the slab's own moment changed by -4 μB in PBEsol.", "Under the flat cluster of 4, the slab's own moment changed by -7 μB in PBEsol.", "Under the flat cluster, the slab's own moment changed by -7 μB in PBEsol.", "With 4 and 5 Rh a learned potential gave a lower structure that came too near its periodic image, such as an endless chain, so a larger cell may hold a lower and longer shape.", "The program questioned the state or energy of the lone adatom in r²SCAN+rVV10 (unconfirmed_state) and the lone adatom in RPBE (unconfirmed_state).", "The clean slab is magnetic in PBEsol, r²SCAN+rVV10 and RPBE, which may be an artefact, and the energies there include whatever of that magnetism the metal quenches."]}, "run_times": ["relaxations with a learned potential, and not DFT, 4 runs (101 atoms): 2 to 23 s each on one shared H100.", "search for a cluster's structures on the learned potential PET-MAD-S v1.6.0 (101 atoms): 764 s on 8 vCPUs (AMD EPYC).", "search for a cluster's structures on the learned potential PET-OMat-S v1.0.0 (101 atoms): 829 s on 8 vCPUs (AMD EPYC).", "PBEsol points of a first look at a cluster, in the DFT code, 2 runs (101 atoms): 159 to 199 s each on 16 vCPUs (AMD EPYC).", "PBEsol points of a first look at a cluster (first steps chosen on PET-MAD-S v1.6.0, corrected to them), in the DFT code, 5 runs (101 atoms): 169 to 262 s each on 16 vCPUs (AMD EPYC, Intel Xeon).", "PBEsol points of a first look at a cluster (first steps chosen on PET-OMat-S v1.0.0, corrected to them), in the DFT code, 8 runs (101 atoms): 201 to 350 s each on 16 vCPUs (AMD EPYC).", "PBEsol points that relax a cluster (first steps chosen on PET-MAD-S v1.6.0, corrected to them), in the DFT code, 2 runs (101 atoms): 214 to 436 s each on 16 vCPUs (AMD EPYC).", "PBEsol points that relax a cluster, in the DFT code (101 atoms): 89 s on 16 vCPUs (AMD EPYC).", "PBEsol points that relax a cluster (first steps chosen on PET-OMat-S v1.0.0, corrected to them), in the DFT code (101 atoms): 705 s on 16 vCPUs (AMD EPYC).", "PBEsol points that relax a cluster, with the search for lower states (first steps chosen on PET-MAD-S v1.6.0, corrected to them), in the DFT code, 2 runs (101 atoms): 366 to 436 s each on 32 vCPUs (AMD EPYC, Intel Xeon).", "r²SCAN+rVV10 points that relax a cluster, with the search for lower states (first steps chosen on PET-MAD-S v1.6.0, corrected to them), in the DFT code (101 atoms): 1,184 s on 32 vCPUs (AMD EPYC).", "RPBE points that relax a cluster, with the search for lower states (first steps chosen on PET-MAD-S v1.6.0, corrected to them), in the DFT code (101 atoms): 453 s on 32 vCPUs (AMD EPYC).", "PBEsol single points of a cluster lifted off its slab, with the search for lower states, in the DFT code (5 atoms): 605 s on 8 vCPUs (AMD EPYC)."]}